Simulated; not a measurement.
{"film": "amorphous Ga–Zn oxide (Ga:Zn = 2:1)", "defect": "an oxygen vacancy", "series": "Oxygen vacancies in amorphous Ga–Zn oxide (Ga:Zn = 2:1), from site to site", "method": "Plane-wave PAW DFT in our DFT code, at the one k-point (¼, ¼, ¼) and at the film's own fixed lattice. r²SCAN found the structures, with the middle of a smooth cutoff at 330 eV in the searches and then at 540 eV. HSE06, DD-PBE0 and HISS are single points at those structures, at 510 eV. DD-PBE0 has 1/ε∞ = 0.313 of exact exchange, by the film's calculated ε∞, and HISS is a double range-separated hybrid. An even number of electrons was relaxed without spin, and then tested for a lower magnetic state in r²SCAN, but in the hybrids only at saddles with a narrow gap. \"HSE06, relaxed\" is no single point, but has each structure converged again in HSE06. At each charge DFT relaxed starting structures about the site, and for a full shell that stayed there a learned potential proposed more. The lowest form at the site was taken, which needn't be the lowest in the cell. Where hops were searched, it then settled, step by step, into any lower minimum that it reaches with its electrons kept, either over less than 0.2 eV or, if that minimum is no hop away, by a way no higher than its lowest hop. Values are for the settled form unless they say otherwise. A vacancy lies at that O site of the perfect film which is left over when all O are matched to those by the least movement, so it can move while trapped electrons stay on some of the same metals. An ionised one often settles at another site, and its main level then includes that move. Annealing, which wasn't done, would let an ionised one find lower sites and the glass close up further about it, and so raise its levels. A hop moves an O or H by over 1.5 Å to another site, or changes what an H is bonded to. It keeps any trapped electrons at every minimum and saddle on its way, and in r²SCAN has a barrier back of at least 0.15 eV. Its barrier is r²SCAN's highest saddle over the start, with no zero-point energy or correction for images. Where it has several, those within 0.1 eV of that one were tested too, and some lower ones, as where its prefactor is large. Its rate adds the waiting time over any of them that lengthens the wait by a quarter or more in some method. An untested one may still be the slowest. A rate is along that one way, and counts no time in any minimum but the start. A hop's end may fall further. A single hop may be undone, so these aren't the activation energies of diffusion. Climbing-image nudged elastic bands (NEBs) ran towards the likeliest neighbouring minima. A saddle was sought at each hump, and any that converged was relaxed down both sides, until saddles, or NEBs with no hump, joined the two ends, or a few rounds had run. The lowest hops found are given, with each sort of end in turn. Rates are from harmonic transition-state theory with quantum modes and no thermal expansion, times Skodje and Truhlar's tunnelling factor for a parabolic barrier. A prefactor is one saddle's rate divided by exp(−barrier/kT), so it includes the zero-point energy, which the barrier leaves out. Every method's rate has r²SCAN's prefactor, in which any other mode within 15 cm⁻¹ of zero counts as 15. The modes are the whole cell's, at the lower cutoff. Structures and charges are r²SCAN's. In, Ga and Zn count as bonded to O within 2.65, 2.35 and 2.5 Å, and to H within 2.45, 2.2 and 2.25. A bond to O is broken or made if it passes that by 0.15 Å on both sides. Coordinates are in Å from the O, the vacant site, the H or the middle of two H.", "film's_making": "The film is modelled by 8 cubic, periodic and stoichiometric cells of 168 atoms, with no surface and no hydrogen of their own. A learned potential cooled each from a melt, at 10 K/ps from 1,900 to 700 K, at no pressure. r²SCAN relaxed the cells to zero pressure, though a cube keeps a shear stress of about 1 GPa, and aged them: it put a vacancy (neutral, and +2) or a proton at each O, or a hydride beside each metal atom, relaxed, undid that and relaxed again, and kept any form that was over 0.04 eV lower with no O–O or metal–metal bond. A wider search can still find lower ones. A sputtered or ALD film isn't made so, and its structure may differ.", "known_errors": "At 34 sites r²SCAN's search was repeated with twice the effort and another seed. Of their 50 lowest barriers, 37 stayed within 0.05 eV. The rest moved by a median of 24%, and three several-fold, mostly as the defect began in another form. At the full cutoff and with opposite finite differences, 12 hops' r²SCAN prefactors moved by 0.08 of a decade (root mean square; 20%), but the harmonic approximation itself wasn't tested. Converged again in cells eight times as large, in r²SCAN at the lower cutoff, 61 barriers moved by 0.10 eV (root mean square; 12% of their mean), and most where the defect rearranges the film widely. Nine more had saddles whose filled level lay over r²SCAN's conduction edge or within 0.3 eV of it, and at least four of those ionised. Even with their electrons kept at the defect, the nine fell by 25% on average (17% in HSE06 at those structures), and two by over 75%. At the same structures, 31 r²SCAN barriers differed in VASP by 0.05 eV (root mean square; 6%). Against the RPA at the same structures, 36 barriers of defects with H were on average 12% lower in r²SCAN, and 7 to 8% in HSE06 and DD-PBE0, while HISS's scattered by 12%. For 24 of bare vacancies, the root mean square difference was 5% in HSE06 and DD-PBE0, 10% in r²SCAN and 14% in HISS. ", "lab_check": "We found no measured barrier or rate that is known to be this defect's, so these values are unchecked. Models of films' anneals and transistors' drift that were built on like calculations have missed their tests against measurements.", "cell": {"atoms": "Ga48 Zn24 O96", "side_Å": 12.77, "film's_density_g/cm³": 5.08}, "site": "cell 2, site 126 (Ga2Zn2), an O that was chosen at random, apart from its cell's others", "charges": [{"charge": "+2", "start": {"vacant_O_site_in_the_perfect_film": {"its_metals_(and_how_many_O_each_has)": "Ga at 1.83 Å (4 O), Ga at 1.90 Å (4 O), Zn at 2.02 Å (4 O), Zn at 2.49 Å (5 O)", "Bader_charge_e": -1.32, "electron's_potential_energy_over_the_mean_at_O_eV": -0.07}}, "search": "11 relaxations at neighbouring places, 25 NEBs and 25 saddles, after pooling with another search in this cell", "hops": [{"hop": "the vacancy moves", "saddles_on_the_way": 2, "film's_change": {"furthest_move": "O by 1.91 Å", "move_over_0.5_Å": "3 O, 3 Zn and 3 Ga", "bonds_broken": "3 Ga–O and 4 Zn–O", "bonds_made": "3 Ga–O and 5 Zn–O"}, "saddle": {"its_unstable_mode_moves_most": "O", "moving_O's_metals": "Zn at 1.79 Å (3 O), Ga at 1.80 Å (4 O)", "atoms_within_3.5_Å_of_the_moving_O_xyz": "O 0.00 0.00 0.00; Zn -1.45 0.48 0.94; Ga 1.73 -0.49 0.07; O 2.51 0.29 -1.41; O 2.38 0.07 1.71; Ga -1.23 -2.52 0.91; O -1.64 -1.10 2.21; O -0.28 -3.04 -0.55; Zn 1.46 1.41 -2.51; O 2.29 -2.26 -0.29", "imaginary_wavenumber_cm⁻¹": 106}, "end": {"metals_about_the_emptied_site": "Ga2Zn"}, "end_over_the_start_eV": {"r²SCAN": -0.17, "HSE06": -0.23, "DD-PBE0": -0.23, "HISS": -0.2, "HSE06, relaxed": -0.23}, "barrier_eV": {"r²SCAN": 0.41, "HSE06": 0.4, "DD-PBE0": 0.41, "HISS": 0.47, "HSE06, relaxed": 0.4}, "barrier's_range_across_methods": {"eV": 0.07, "percent_of_their_mean": 16}, "zero-point_change_eV": -0.02, "other_saddles_that_slow_it": [{"over_r²SCAN's_highest_eV": {"r²SCAN": -0.03, "HSE06": -0.09, "DD-PBE0": -0.13, "HISS": -0.18}, "imaginary_wavenumber_cm⁻¹": 80, "zero-point_change_eV": 0.02, "prefactor_THz": {"100 °C": 0.95, "250 °C": 1.1, "400 °C": 1.2}}], "rates": {"100 °C": {"prefactor_THz": 43.0, "log10_of_the_rate_per_second": {"r²SCAN": 6.8, "HSE06": 7.6, "DD-PBE0": 7.8, "HISS": 7.2, "HSE06, relaxed": 7.6}, "range_in_decades": 1.0}, "250 °C": {"prefactor_THz": 44.0, "log10_of_the_rate_per_second": {"r²SCAN": 8.4, "HSE06": 8.9, "DD-PBE0": 9.2, "HISS": 8.9, "HSE06, relaxed": 9.0}, "range_in_decades": 0.8}, "400 °C": {"prefactor_THz": 45.0, "log10_of_the_rate_per_second": {"r²SCAN": 9.2, "HSE06": 9.7, "DD-PBE0": 9.9, "HISS": 9.7, "HSE06, relaxed": 9.7}, "range_in_decades": 0.6}}, "notes": ["Its rates count the other saddle given too, while the barrier and the prefactor beside them are those of r²SCAN's highest alone. A height over it is from single points at both saddles, as the search left them, with spin tested only at a narrow gap. Relaxed HSE06 takes HSE06's."]}, {"hop": "the vacancy moves", "saddles_on_the_way": 4, "film's_change": {"furthest_move": "O by 2.50 Å", "move_over_0.5_Å": "4 O, 5 Zn and 2 Ga", "bonds_broken": "3 Ga–O and 4 Zn–O", "bonds_made": "2 Ga–O and 7 Zn–O"}, "saddle": {"its_unstable_mode_moves_most": "O", "moving_O's_metals": "Zn at 1.79 Å (4 O), Zn at 1.81 Å (4 O)", "atoms_within_3.5_Å_of_the_moving_O_xyz": "O 0.00 0.00 0.00; Zn -1.23 1.29 -0.14; Zn 0.17 -1.06 1.46; O 0.25 2.24 -1.39; Ga 1.85 2.00 -0.54; O 0.73 -2.67 0.24; Ga 0.21 -2.79 -1.50; O -2.18 1.65 1.84; O -1.66 -1.04 2.65; O 3.29 0.61 -0.55; Zn -2.90 -1.66 -0.60", "imaginary_wavenumber_cm⁻¹": 172}, "end": {"metals_about_the_emptied_site": "GaZn3"}, "end_over_the_start_eV": {"r²SCAN": -0.52, "HSE06": -0.61, "DD-PBE0": -0.72, "HISS": -0.83, "HSE06, relaxed": -0.62}, "barrier_eV": {"r²SCAN": 1.14, "HSE06": 1.14, "DD-PBE0": 1.13, "HISS": 1.14, "HSE06, relaxed": 1.14}, "barrier's_range_across_methods": {"eV": 0.02, "percent_of_their_mean": 2}, "zero-point_change_eV": 0.03, "rates": {"100 °C": {"prefactor_THz": 8.5, "log10_of_the_rate_per_second": {"r²SCAN": -2.5, "HSE06": -2.5, "DD-PBE0": -2.3, "HISS": -2.5, "HSE06, relaxed": -2.5}, "range_in_decades": 0.2}, "250 °C": {"prefactor_THz": 12.0, "log10_of_the_rate_per_second": {"r²SCAN": 2.1, "HSE06": 2.0, "DD-PBE0": 2.2, "HISS": 2.1, "HSE06, relaxed": 2.1}, "range_in_decades": 0.2}, "400 °C": {"prefactor_THz": 13.0, "log10_of_the_rate_per_second": {"r²SCAN": 4.6, "HSE06": 4.5, "DD-PBE0": 4.7, "HISS": 4.6, "HSE06, relaxed": 4.6}, "range_in_decades": 0.1}}}, {"hop": "the vacancy moves", "saddles_on_the_way": 4, "film's_change": {"furthest_move": "O by 2.02 Å", "move_over_0.5_Å": "8 O, 4 Ga and 5 Zn", "bonds_broken": "5 Ga–O and 5 Zn–O", "bonds_made": "5 Ga–O and 6 Zn–O"}, "saddle": {"its_unstable_mode_moves_most": "O", "moving_O's_metals": "Ga at 1.87 Å (4 O), Zn at 2.01 Å (4 O), Zn at 2.39 Å (4 O)", "atoms_within_3.5_Å_of_the_moving_O_xyz": "O 0.00 0.00 0.00; Ga 0.06 -0.35 1.84; Zn 1.19 0.69 -1.47; Zn -0.33 -2.02 -1.23; Ga -1.17 2.33 -0.08; O 1.08 -1.92 1.55; O -0.02 2.27 -1.61; O 2.92 0.46 -0.48; O -2.07 -1.42 -1.71; Zn 2.77 -1.36 0.25; O -1.62 -0.70 2.62; O -2.43 1.73 -1.43; O 0.07 3.15 1.11; O -2.66 1.72 1.18; Zn 2.48 2.28 0.60; O 1.15 0.28 3.27", "imaginary_wavenumber_cm⁻¹": 139}, "end": {"metals_about_the_emptied_site": "Ga2Zn"}, "end_over_the_start_eV": {"r²SCAN": 1.02, "HSE06": 1.09, "DD-PBE0": 1.15, "HISS": 1.31, "HSE06, relaxed": 1.08}, "barrier_eV": {"r²SCAN": 1.19, "HSE06": 1.31, "DD-PBE0": 1.42, "HISS": 1.65, "HSE06, relaxed": 1.31}, "barrier's_range_across_methods": {"eV": 0.46, "percent_of_their_mean": 33}, "zero-point_change_eV": -0.12, "rates": {"100 °C": {"prefactor_THz": 2800.0, "log10_of_the_rate_per_second": {"r²SCAN": -0.7, "HSE06": -2.3, "DD-PBE0": -3.8, "HISS": -6.8, "HSE06, relaxed": -2.2}, "range_in_decades": 6.2}, "250 °C": {"prefactor_THz": 1700.0, "log10_of_the_rate_per_second": {"r²SCAN": 3.7, "HSE06": 2.6, "DD-PBE0": 1.5, "HISS": -0.7, "HSE06, relaxed": 2.6}, "range_in_decades": 4.4}, "400 °C": {"prefactor_THz": 1400.0, "log10_of_the_rate_per_second": {"r²SCAN": 6.2, "HSE06": 5.3, "DD-PBE0": 4.5, "HISS": 2.8, "HSE06, relaxed": 5.3}, "range_in_decades": 3.4}}, "notes": ["Its prefactor is unusually large, as the modes are much softer at the saddle. The harmonic rate may be too high, or another of its saddles may limit it."]}]}, {"charge": "0", "start": {"vacant_O_site_in_the_perfect_film": {"its_metals_(and_how_many_O_each_has)": "Ga at 1.83 Å (4 O), Ga at 1.90 Å (4 O), Zn at 2.02 Å (4 O), Zn at 2.49 Å (5 O)", "Bader_charge_e": -1.32, "electron's_potential_energy_over_the_mean_at_O_eV": -0.07}, "trapped_electrons": {"in_a_bond_whose_level_is_mixed_with_r²SCAN's_highest_valence_state,_or_lies_under_it": "Ga with 3 O (and gains 0.65 e), Ga with 3 O (and gains 0.60 e)", "closest_of_those_metals": "Ga–Ga at 2.59 Å, against 3.42 in the perfect film"}}, "search": "12 relaxations at neighbouring places, 10 NEBs and 11 saddles", "ionising": "It can give electrons to the conduction band. In r²SCAN the lowest such way found has its top 0.77 eV over the start. That is only an upper bound, and has no rate, since the band lies well over its true edge at this k-point. That way is lower than any hop that was found at this charge, so in r²SCAN it would probably ionise first.", "hops": [{"hop": "the vacancy moves", "saddles_on_the_way": 1, "film's_change": {"furthest_move": "O by 2.27 Å", "move_over_0.5_Å": "2 O and 2 Ga", "bonds_broken": "1 Ga–O and 1 Zn–O", "bonds_made": "3 Ga–O"}, "saddle": {"its_unstable_mode_moves_most": "O", "moving_O's_metals": "Ga at 1.79 Å (4 O), Zn at 1.93 Å (4 O), Ga at 2.16 Å (4 O)", "atoms_within_3.5_Å_of_the_moving_O_xyz": "O 0.00 0.00 0.00; Ga -1.47 0.89 -0.52; Zn 1.12 -1.55 0.27; Ga 1.39 1.42 0.85; O 2.41 -0.26 1.13; O -1.02 1.83 -1.98; Zn -0.72 1.80 2.20; O -3.09 0.00 -0.20; O 2.29 -1.60 -1.36; O 0.25 -2.77 1.56; Zn 1.36 -0.74 -2.84; O -2.20 2.34 0.54; O 1.88 2.62 -0.53; Ga -1.04 -2.78 -1.61; Zn 0.85 2.50 -2.19", "imaginary_wavenumber_cm⁻¹": 191}, "end": {"trapped_electrons": {"in_a_bond_whose_level_is_mixed_with_r²SCAN's_highest_valence_state,_or_lies_under_it": "Ga with 3 O (and gains 0.69 e), Zn with 3 O (and gains 0.41 e)", "closest_of_those_metals": "Ga–Zn at 2.51 Å, against 3.16 in the perfect film"}, "metals_about_the_emptied_site": "Ga2Zn"}, "end_over_the_start_eV": {"r²SCAN": 0.1, "HSE06": 0.14, "DD-PBE0": 0.16, "HISS": 0.21, "HSE06, relaxed": 0.14}, "barrier_eV": {"r²SCAN": 2.12, "HSE06": 2.36, "DD-PBE0": 2.49, "HISS": 2.65, "HSE06, relaxed": 2.38}, "barrier's_range_across_methods": {"eV": 0.54, "percent_of_their_mean": 22}, "zero-point_change_eV": -0.06, "rates": {"100 °C": {"prefactor_THz": 230.0, "log10_of_the_rate_per_second": {"r²SCAN": -14.2, "HSE06": -17.6, "DD-PBE0": -19.3, "HISS": -21.5, "HSE06, relaxed": -17.9}, "range_in_decades": 7.3}, "250 °C": {"prefactor_THz": 190.0, "log10_of_the_rate_per_second": {"r²SCAN": -6.1, "HSE06": -8.5, "DD-PBE0": -9.7, "HISS": -11.3, "HSE06, relaxed": -8.7}, "range_in_decades": 5.2}, "400 °C": {"prefactor_THz": 170.0, "log10_of_the_rate_per_second": {"r²SCAN": -1.6, "HSE06": -3.5, "DD-PBE0": -4.4, "HISS": -5.6, "HSE06, relaxed": -3.6}, "range_in_decades": 4.0}}, "notes": ["At the saddle, in r²SCAN, HSE06, DD-PBE0, HISS and relaxed HSE06, two electrons are unpaired, though the structure was found without spin."]}]}], "note_on_the_runs": "A run of rough relaxations has up to four, with the time of all and the steps of the longest.", "run_times": ["rough r²SCAN relaxations of a search, in our DFT code, 6 runs (167 atoms): 331 to 800 s each on 4 vCPUs (AMD EPYC).", "rough r²SCAN bands, with their saddles and descents, in our DFT code, 35 runs (167 atoms): 215 to 5,472 s each on 4 vCPUs (AMD EPYC, Intel Xeon).", "a rough r²SCAN saddle and its descents, in our DFT code, 2 runs (167 atoms): 471 to 484 s each on 4 vCPUs (Intel Xeon).", "r²SCAN saddle search and single point, in our DFT code, 5 runs (167 atoms): 301 to 1,182 s each on 8 vCPUs (AMD EPYC, Intel Xeon).", "single points in HSE06, DD-PBE0, HISS, with the search for lower states, in our DFT code, 8 runs (167 atoms): 36 to 193 s each on one H100.", "HSE06 saddle search and single point, in our DFT code, 4 runs (167 atoms): 24 to 111 s each on one H100.", "r²SCAN relaxation and single point, in our DFT code, 4 runs (167 atoms): 236 to 294 s each on 8 vCPUs (AMD EPYC, Intel Xeon).", "HSE06 relaxation and single point, in our DFT code, 4 runs (167 atoms): 20 to 33 s each on one H100.", "the whole cell's rough r²SCAN force constants, by finite differences, in our DFT code, 7 runs (167 atoms): 157 to 204 s each on one H100.", "single points in r²SCAN, HSE06, DD-PBE0, HISS, with the search for lower states, in our DFT code, 2 runs (167 atoms): 42 to 45 s each on one H100."]}